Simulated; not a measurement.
{"subject": "Segregation of Zr to the Σ5 (001) twist boundary of Cu (fcc)", "series": ["Guests at the Σ5 (001) twist boundary of Cu (fcc), in which the guest changes", "Zr at the grain boundaries of Cu (fcc), in which the boundary changes", "Zr at the Σ5 (001) twist boundary of fcc metals, in which the host changes"], "method": "Plane-wave PAW r²SCAN, at a cutoff of 450 eV, with no spin–orbit coupling, zero-point energy or entropy. The periodic cell has 150 sites and one guest for every 0.64 nm² of the boundary, 8.0 Å from its images. Its size is fixed, and its second boundary, whose atoms are held, is 14.6 Å away. The learned potential PET-MAD proposed forms at the boundary from 35 starts. r²SCAN relaxed 6 of those forms, mostly the likeliest to be lowest. The perfect crystal, in a cell of 108 sites, was searched likewise. The starts had the guest both on sites and in holes, and an atom that it replaces goes to the perfect crystal. The boundary has more symmetry than the whole cell, so some of the forms that were relaxed may be near copies. Only the lowest of any that match is listed. A guest beside a vacancy wasn't tried, and a large one may lie lower there. Relaxations ran to 0.015 eV/Å, looser than the program's default, on 6 k-points with a Gaussian smearing of 0.25 eV. Each energy is a single point on 33 k-points, at a smearing of 0.15 eV, with a search for lower electronic states, extrapolated to no smearing. In those the program solves a few k-points and interpolates to the rest, which isn't its default, and the search's trials take a coarser mesh. The other cells' meshes are about as dense. The other methods are such single points on r²SCAN's lowest structures, scaled to their own volume of Cu: PBEsol (360 eV, lengths × 0.9964) and RPBE (360 eV, lengths × 1.0269). Neighbours are an element's atoms up to 1.25 times as far as its nearest. A segregation energy is a form's energy less that of the guest's lowest form in the perfect crystal, so a negative one means that the boundary binds it. Whether the guest would dissolve or precipitate isn't tested.", "known_errors": "In our tests on 14 cases in metals, twice the area moved the lowest segregation energy by 0.04 eV on average (6% of the mean size, and at most 0.20 eV), and the change in the work of separation by 0.05 eV on average (5% of the mean size, and at most 0.39 eV). Harder searches on other potentials found a form over 0.05 eV lower, in the bulk or at the boundary, in none of 40 random cases, and on the faces in 1 of 40.", "lab_check": "This sort missed its lab check, of segregation energies in metals. Differences between guests' enthalpies in one metal were off by 0.43 eV, or 139% of their measured size. The median of three of our higher-energy boundaries stood for a polycrystal. Ours is the lowest site's energy at 0 K, while a measurement is made hot, and averages over many sites.", "clean_boundary": {"method": "r²SCAN", "crystal": "fcc", "sigma": 5, "disorientation_deg": 36.87, "energy_J_m2": 0.824, "excess_volume_A": 0.3, "work_of_separation_J_m2": 2.66, "roomiest_hole_radius_A": 1.87, "roomiest_hole_radius_in_the_bulk_A": 1.79, "repeat_in_coincidence_cells": 1, "found_by": "A search of 11,328 trials on interatomic potentials, ranked by the learned PET-MAD, varied the grains' slide, the boundary's number of atoms and its repeat, at the crystal's composition. r²SCAN relaxed the lowest candidates, and this is the lowest of those that ended soundly, or the simplest that ties with it. Another form lies within 3% of its energy."}, "doubts": ["Some of these results are doubtful; see the notes after them."], "in_the_perfect_crystal": [{"form": "in place of Cu", "r²SCAN": {"site_without_the_guest": {"neighbours": "12 Cu at a mean 2.53 Å", "Voronoi_volume_A3": 11.4}, "guest_to_neighbours_A": {"Cu": [2.63, 2.63, 2.63, 2.63, 2.63, 2.63, 2.63, 2.63, 2.63, 2.63, 2.63, 2.63]}, "guest_Voronoi_volume_A3": 12.9, "largest_move_of_the_host_A": 0.11, "guest_Bader_charge_e": 1.51}}], "at_the_boundary": [{"form": "in place of Cu, 2.9 Å from the plane (the tightest site)", "r²SCAN": {"site_without_the_guest": {"neighbours": "12 Cu at a mean 2.52 Å", "Voronoi_volume_A3": 11.3}, "guest_to_neighbours_A": {"Cu": [2.7, 2.7, 2.7, 2.71, 2.72, 2.72, 2.72, 2.72, 2.73, 2.73, 2.73, 2.74]}, "guest_Voronoi_volume_A3": 14.5, "largest_move_of_the_host_A": 1.19, "guest_Bader_charge_e": 1.58, "segregation_energy_eV": -0.86}}, {"form": "in place of Cu, 0.9 Å from the plane (the roomiest site)", "r²SCAN": {"site_without_the_guest": {"neighbours": "12 Cu at a mean 2.61 Å", "Voronoi_volume_A3": 13.0}, "guest_to_neighbours_A": {"Cu": [2.69, 2.7, 2.7, 2.71, 2.73, 2.73, 2.74, 2.74, 2.75, 2.75, 2.75, 2.75]}, "guest_Voronoi_volume_A3": 14.6, "largest_move_of_the_host_A": 0.15, "guest_Bader_charge_e": 1.58, "segregation_energy_eV": -0.86}}, {"form": "in place of Cu, 1.1 Å from the plane", "r²SCAN": {"site_without_the_guest": {"neighbours": "10 Cu at a mean 2.51 Å", "Voronoi_volume_A3": 12.2}, "guest_off_that_site_A": 0.32, "guest_to_neighbours_A": {"Cu": [2.49, 2.65, 2.66, 2.68, 2.69, 2.73, 2.73, 2.74, 2.8, 2.82, 2.87]}, "guest_Voronoi_volume_A3": 14.6, "largest_move_of_the_host_A": 0.37, "guest_Bader_charge_e": 1.57, "segregation_energy_eV": -0.59}}], "lowest_form": {"segregation_energy_eV": {"r²SCAN": -0.86, "RPBE": -0.71}, "agreement": "The methods agree on the sign. In r²SCAN and RPBE the boundary binds the guest. They span 0.15 eV, or 17% of the largest."}, "cohesion": {"method": "The cell is parted at the weakest cut that was found for the clean boundary (others may be as weak) by 13 Å of vacuum, with a dipole correction, and relaxed. The change in the work of separation is the guest's energy on the faces less that in its lowest form at the boundary (Rice and Wang's measure), so a positive one strengthens it and a negative one embrittles it. This is ideal brittle parting, with no plasticity, and it matters only as far as the guest gathers there. r²SCAN relaxed 3 of the potential's forms on the faces.", "lab_check": "This sort passed its lab check, of the sign of a guest's effect on cohesion in metals. Most of those measurements are loose, and the size of the change is unchecked.", "with_the_guest_in_its_lowest_form_on_or_just_under_either_face": {"form": "in place of Cu, 0.4 Å beyond the outermost plane of a face", "r²SCAN": {"site_without_the_guest": {"neighbours": "8 Cu at a mean 2.51 Å"}, "guest_off_that_site_A": 0.43, "guest_to_neighbours_A": {"Cu": [2.71, 2.71, 2.71, 2.71, 2.75, 2.75, 2.75, 2.75]}, "largest_move_of_the_host_A": 0.17, "guest_Bader_charge_e": 1.47, "change_in_work_function_eV": -0.38, "segregation_energy_eV": -0.38}, "change_in_work_of_separation_eV_per_guest": {"r²SCAN": 0.48, "RPBE": 0.54}, "at_this_coverage": {"r²SCAN": {"J_m2": 0.12, "percent_of_the_clean_work": 4.5}}, "agreement": "The methods agree on the sign. In r²SCAN and RPBE it raises the work of separation of the boundary. They span 0.06 eV, or 11% of the largest.", "on_another_form": "In RPBE the change is that of another of r²SCAN's forms there, which lies lower in that method."}, "with_the_guest_left_where_that_cut_finds_it": "That cut misses the guest, which stays 1.6 Å under a face."}, "structure": {"about": "The lowest form at the boundary, relaxed in r²SCAN, in Å, from the guest outwards. The boundary is normal to z.", "cell": [[5.654, 5.654, 0.0], [-5.654, 5.654, 0.0], [-2.822, -0.526, 27.417]], "atoms": "Zr 0.00 0.00 0.00; Cu 0.57 -1.69 2.02; Cu 1.69 0.58 2.02; Cu -1.70 -0.57 2.02; Cu -0.57 1.70 2.02; Cu 0.56 1.73 -2.02; Cu 1.72 -0.56 -2.03; Cu -1.73 0.57 -2.03; Cu -0.57 -1.73 -2.03; Cu 2.41 1.27 -0.22; Cu -2.41 -1.27 -0.23; Cu 1.28 -2.41 -0.23; Cu -1.28 2.41 -0.23; Cu -1.02 -3.27 -0.13; Cu 3.27 -1.02 -0.13; Cu 1.02 3.27 -0.12; Cu -3.28 1.02 -0.13; Cu 0.00 0.01 3.74; Cu 0.00 0.00 -3.79; Cu -2.83 -2.82 1.80; Cu -2.83 2.83 1.79; Cu 4.06 0.63 1.56; Cu 0.62 -4.07 1.56; Cu -4.07 -0.62 1.56; Cu -0.63 4.07 1.56; Cu 3.97 0.59 -2.01; Cu 2.82 2.83 -2.06; Cu -0.59 3.97 -2.01; Cu 0.59 -3.98 -2.01; Cu -3.98 -0.59 -2.01; Cu 2.83 -2.83 -2.06; Cu 2.32 -1.13 3.69; Cu -1.14 -2.32 3.70; Cu -2.33 1.15 3.70; Cu 1.14 2.34 3.69; Cu -1.13 2.26 -3.81; Cu 2.26 1.13 -3.81; Cu -2.26 -1.13 -3.81; Cu 1.13 -2.26 -3.81; Cu 1.16 -3.37 3.78; Cu -3.38 -1.15 3.78; Cu 3.38 1.17 3.77; Cu -1.16 3.39 3.78; Cu 1.12 3.40 -3.83; Cu 3.41 -1.13 -3.83; Cu -3.41 1.12 -3.83; Cu -1.12 -3.41 -3.83; Cu 5.65 0.00 -0.26; Cu 0.56 -1.68 5.49; Cu 1.69 0.57 5.49; Cu -1.69 -0.55 5.49; Cu -0.56 1.70 5.49; Cu -1.69 0.56 -5.59; Cu 1.69 -0.56 -5.59; Cu -0.56 -1.70 -5.59; Cu 0.56 1.69 -5.60; Cu -5.66 0.01 3.53; Cu -0.55 -3.96 5.49; Cu 3.97 -0.54 5.49; Cu -3.97 0.56 5.49; Cu 0.55 3.98 5.49; Cu -2.83 -2.82 5.53; Cu 5.65 0.00 -3.81; Cu -2.83 2.84 5.52; Cu 2.83 2.82 -5.59; Cu 2.82 -2.83 -5.59; Cu -0.56 3.95 -5.60; Cu 3.96 0.56 -5.60; Cu -3.96 -0.56 -5.60; Cu 0.56 -3.96 -5.62; Cu 0.00 0.01 7.27; Cu 0.00 -0.01 -7.38; Cu -1.13 -2.25 7.28; Cu 2.26 -1.12 7.27; Cu -2.26 1.14 7.27; Cu 1.13 2.28 7.27; Cu -2.26 -1.14 -7.37; Cu 1.13 -2.26 -7.38; Cu -1.14 2.26 -7.38; Cu 2.27 1.13 -7.38; Cu 1.13 -3.39 7.28; Cu -3.40 -1.12 7.28; Cu 3.40 1.14 7.28; Cu -1.13 3.41 7.28; Cu 3.39 -1.14 -7.37; Cu -3.38 1.13 -7.38; Cu 1.14 3.39 -7.38; Cu -1.14 -3.39 -7.38; Cu -5.65 0.01 7.28; Cu -1.69 -0.55 9.05; Cu 1.70 0.58 9.05; Cu -0.57 1.71 9.05; Cu 0.57 -1.68 9.06; Cu 0.57 1.69 -9.11; Cu 5.65 -0.01 -7.38; Cu -1.70 0.53 -9.17; Cu -0.59 -1.69 -9.17; Cu 1.72 -0.58 -9.18; Cu -2.83 -2.82 9.05; Cu -0.56 -3.94 9.06; Cu 3.96 -0.55 9.06; Cu -2.83 2.84 9.05; Cu -3.96 0.57 9.06; Cu 0.57 3.97 9.07; Cu 0.57 -3.96 -9.11; Cu -3.93 -0.58 -9.18; Cu 3.95 0.53 -9.18; Cu 2.84 -2.81 -9.18; Cu -0.59 3.96 -9.18; Cu 2.84 2.85 -9.18; Cu 0.00 0.02 10.84; Cu 0.07 0.01 -10.91; Cu -2.26 1.14 10.82; Cu -1.14 -2.25 10.84; Cu 2.27 -1.12 10.84; Cu 1.13 2.26 10.84; Cu -1.11 2.19 -10.90; Cu 1.06 -2.29 -10.91; Cu 2.24 1.19 -10.91; Cu -3.38 -1.12 10.84; Cu 1.13 -3.39 10.84; Cu -2.26 -1.14 -11.13; Cu -1.14 3.40 10.84; Cu 1.06 3.36 -10.91; Cu -3.41 1.19 -10.91; Cu 3.39 -1.14 -11.13; Cu -2.26 -4.51 10.83; Cu 4.55 2.19 -10.90; Cu -5.65 0.02 10.84; Cu 5.72 0.01 -10.91; Cu 0.57 -1.68 12.57; Cu -1.70 -0.53 12.63; Cu -0.59 1.70 12.63; Cu 1.72 0.59 12.63; Cu 0.56 1.67 -12.84; Cu -0.59 -0.66 -13.06; Cu -3.93 0.59 12.63; Cu 3.95 -0.53 12.63; Cu -2.82 2.81 12.63; Cu -0.59 -3.95 12.63; Cu -2.82 -2.84 12.63; Cu 1.72 -1.65 -13.07; Cu -2.76 0.52 -13.06; Cu 2.89 0.52 -13.06; Cu 0.56 -3.98 -12.84; Cu -5.08 -1.68 12.56; Cu 1.72 4.00 -13.07; Cu 3.88 2.82 -13.06; Cu 3.88 -2.83 -13.06; Cu 5.07 -0.66 -13.06"}, "notes_on_the_results": {"doubts": ["A form that counts at the boundary moves three or more of the host's atoms by over 0.6 Å in this narrow cell, so its energy may depend on the coverage. ", "In PBEsol, at the boundary, there's no value. Another form or spin state lies over 0.05 eV below r²SCAN's lowest there, in that method."]}, "run_times": ["relaxations with the learned potential PET-MAD, which propose the guest's sites, 3 runs (108 to 150 atoms): 88 to 305 s each on 16 vCPUs (AMD EPYC, Intel Xeon).", "r²SCAN relaxation, 4 runs (108 to 109 atoms): 95 to 267 s each on 8 vCPUs (AMD EPYC).", "r²SCAN single point, with a search for lower electronic states, in the DFT code, 10 runs (108 to 150 atoms): 354 to 1,820 s each on 16 vCPUs (AMD EPYC, Intel Xeon).", "PBEsol stresses of the perfect crystal, for its lattice, in the DFT code (1 atoms): 4 s on 16 vCPUs (AMD EPYC).", "PBEsol single point, with a search for lower electronic states, in the DFT code, 2 runs (108 atoms): 319 to 585 s each on 8 vCPUs (AMD EPYC).", "RPBE stresses of the perfect crystal, for its lattice, in the DFT code (1 atoms): 5 s on 16 vCPUs (AMD EPYC).", "RPBE single point, with a search for lower electronic states, in the DFT code, 2 runs (108 atoms): 466 to 680 s each on 8 vCPUs (AMD EPYC, Intel Xeon).", "r²SCAN relaxation (150 atoms): 11 s on one H200.", "r²SCAN relaxation, 9 runs (150 atoms): 123 to 284 s each on 16 vCPUs (AMD EPYC, Intel Xeon).", "PBEsol single point, with a search for lower electronic states, in the DFT code, 3 runs (150 atoms): 36 to 38 s each on one H100.", "PBEsol single point, with a search for lower electronic states, in the DFT code (150 atoms): 820 s on 16 vCPUs (AMD EPYC).", "RPBE single point, with a search for lower electronic states, in the DFT code, 3 runs (150 atoms): 33 to 40 s each on one H100.", "RPBE single point, with a search for lower electronic states, in the DFT code (150 atoms): 862 s on 16 vCPUs (AMD EPYC).", "r²SCAN relaxation, 4 runs (150 to 151 atoms): 12 to 21 s each on one H100.", "r²SCAN single point, with a search for lower electronic states, in the DFT code, 2 runs (150 atoms): 69 to 77 s each on one H100.", "PBEsol single point, with a search for lower electronic states, in the DFT code (150 atoms): 29 s on one H200.", "RPBE single point, with a search for lower electronic states, in the DFT code (150 atoms): 31 s on one H200."]}